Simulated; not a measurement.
{"property": "how strain changes a point defect's energies", "host": "zinc-blende InP", "formula": "InP", "defect": "Fe on a site of In", "symbol": "Fe_In", "method": "Plane-wave PAW DFT, in a supercell of 256 sites with one k-point away from Γ, Gaussian smearing of 0.01 eV and no symmetry, at 0 K and without vibrations, dispersion or spin–orbit coupling. Each charge starts from its own lowest site, structure and spin, which a search of many sites, rebonded shapes and random moves had found in r²SCAN and HSE06, without strain. HSE06 relaxed the atoms to 0.005 eV/Å without strain, and to 0.01 at each strain of the series. DD-r²SCAN and r²SCAN each moved the atoms again, without strain. Each method has its own lattice and elastic constants, and its cutoff's middle is 390 eV in HSE06, 570 eV in DD-r²SCAN and 570 eV in r²SCAN. DD-r²SCAN is a dielectric-dependent global hybrid on r²SCAN, whose 10.3% of exact exchange is the inverse of r²SCAN's optical permittivity. Each relaxed cell was searched for lower electronic states, with an open shell's net spin held. A strained one starts from the unstrained structure and magnetic order, so another form may come lower under strain. Dipoles come from the stress less the perfect supercell's, averaged over the defect's own symmetry. Charged formation energies have Kumagai and Oba's correction, with r²SCAN's static permittivity and its slope in the strain. Their dipoles take the band edge's own slope, in place of the program's estimated offset.", "known_error": "Against measurements, and as a share of their mean size, HSE06 missed the volumes of 12 dopants in Si, Ge, GaAs and diamond by 20% on average, the pressure shifts of 16 levels in Si, Ge, GaAs and InP by 19%, and the traceless dipoles of 6 defects in Si and diamond by 26%, with every clear sign right. Most of those levels' shifts are largely the band's own. No other host was checked, and so no oxide or nitride.", "definitions": "Strain and stress are positive in tension. The conventional cell's a lies along x and its b in the plane of x and y, and tensors are listed as xx, yy, zz, yz, xz and xy. The elastic dipole is minus the formation energy's slope in the strain, with the atoms' chemical potentials fixed. The relaxation volume is that energy's slope in the pressure, where 1 Å³ is 6.24 meV/GPa. It's the crystal's change of volume at a fixed number of sites. An atom's listed neighbours are only its nearest, and may leave out bonds that are over about a tenth longer. A charged defect's values depend on where its electrons go, and have the Fermi level tied to the valence band's top unless they name the conduction band. Where a strain splits either edge, dipoles and slopes take its mean, while the series takes the highest valence state and the lowest conduction one. Under biaxial strain the crystal is a film on the named plane with a free face, and under uniaxial stress a bar along the named direction with free sides, both by linear elasticity.", "notes": ["At some strains the program doubted the state or energy of the charge -1 (changed_orbitals)."], "host_crystal": {"space_group": "F-43m"}, "states": [{"charge": 0, "net_spin_μB": 5}, {"charge": -1, "net_spin_μB": 4}], "levels": [{"transition": "(0/-1)"}], "agreement_of_the_methods": "Each of the defect's volumes and slopes has 3 methods. Of the 9 that aren't close to zero, they differ on the sign of 1 (the shift of (0/-1) from the valence band), and their range is a median 11% of the largest size. They differ on the order of the charges' volumes.", "run_times": ["HSE06 relaxation and search for lower states of the perfect supercell, in the DFT code (256 atoms): 72 s on one H200.", "HSE06 relaxation and search for lower states, in the DFT code, 2 runs (256 atoms): 81 to 187 s each on one H100.", "HSE06 relaxations and searches for lower states under strain of the perfect supercell, in the DFT code, 3 runs (256 atoms): 112 to 225 s each on one H200.", "HSE06 relaxations and searches for lower states under strain, in the DFT code, 2 runs (256 atoms): 551 to 1,715 s each on one H100.", "DD-r²SCAN relaxation and search for lower states of the perfect supercell, in the DFT code (256 atoms): 119 s on one H200.", "DD-r²SCAN relaxation and search for lower states, in the DFT code, 2 runs (256 atoms): 146 to 324 s each on one H100.", "r²SCAN relaxation and search for lower states of the perfect supercell, in the DFT code (256 atoms): 238 s on 32 vCPUs (AMD EPYC).", "r²SCAN relaxation and search for lower states, in the DFT code, 2 runs (256 atoms): 708 to 2,021 s each on 32 vCPUs (AMD EPYC 9755)."]}